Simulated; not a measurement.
{"material": "amorphous Si₈₈Sc₁₂ oxide", "family": "silicate, aluminate and oxynitride glasses", "design": {"Al": 0, "Mg": 0, "Sr": 0, "La": 0, "Y": 0, "Sc": 12, "Ta": 0, "Ti": 0, "nitrogen": 0}, "nominal_atomic_percent": {"Si": 29.93, "Sc": 4.08, "O": 65.99}, "method": "One small cell of this glass, which a learned potential quenched from the melt. r²SCAN in the DFT code relaxed the atoms without spin, in a cell whose volume the potential had set, and HSE06 was run on the result. A gap lies between a cell's highest filled and lowest empty levels at Γ, so tail and defect states count. The formation energy is from the elements' crystals and O₂ and N₂ molecules, with no correction. The quench is many orders of magnitude faster than any real melt's, and the glass has no hydrogen or pores, so a deposited film may be denser or lighter. This composition may crystallise or unmix when it is really melted.", "check_against_measurements": "None of these values has been checked against measurements.", "atoms_in_the_cell": {"O": 54, "Sc": 4, "Si": 24}, "shows_crystalline_order": false, "formation_energy_ev_per_atom": -2.986, "r2scan_gap_ev": 4.435, "hse06_gap_ev": 5.735, "relaxation": {"converged": true, "steps": 9, "energy_change_ev": -0.14, "largest_force_left_ev_per_angstrom": 0.051}, "structure_from_the_learned_potential": {"cubic_cell_side_angstrom": 10.707, "positions_angstrom": {"O": [[7.385, 6.444, 10.259], [7.37, 2.998, 8.203], [9.635, 4.324, 3.863], [5.195, 10.577, 5.961], [4.14, 8.488, 7.098], [2.817, 1.07, 9.954], [9.433, 6.701, 2.678], [8.83, 10.454, 8.279], [9.415, 8.679, 6.409], [3.125, 7.185, 2.131], [4.888, 9.503, 3.563], [6.948, 1.345, 10.245], [10.52, 1.316, 7.007], [4.641, 10.694, 8.442], [5.212, 2.037, 1.338], [0.167, 0.882, 9.593], [1.553, 8.279, 6.014], [7.665, 1.523, 2.069], [7.09, 5.691, 7.64], [3.04, 0.487, 4.61], [0.552, 9.569, 7.997], [5.058, 6.038, 0.572], [4.459, 5.082, 2.947], [6.896, 3.63, 4.107], [2.778, 4.823, 0.95], [8.831, 1.473, 4.482], [6.867, 7.862, 2.598], [6.605, 3.98, 10.52], [8.648, 4.004, 6.123], [6.206, 10.161, 1.336], [2.935, 2.006, 7.566], [1.252, 0.649, 1.233], [0.169, 6.817, 7.631], [1.594, 2.71, 5.502], [2.664, 6.515, 7.754], [9.118, 5.048, 8.657], [3.109, 2.97, 3.478], [1.112, 5.915, 3.76], [8.578, 7.845, 8.628], [6.714, 9.143, 7.417], [1.101, 5.542, 9.793], [1.309, 4.27, 7.519], [9.683, 10.686, 2.446], [1.171, 3.015, 10.67], [1.213, 9.455, 3.089], [0.189, 4.845, 1.515], [7.271, 5.409, 1.913], [4.913, 2.544, 9.073], [7.727, 6.067, 4.453], [7.458, 10.097, 3.666], [5.411, 1.411, 3.975], [3.568, 4.199, 6.085], [0.81, 1.369, 3.652], [3.357, 6.88, 5.09]], "Sc": [[2.083, 7.838, 3.644], [10.165, 2.379, 5.454], [3.031, 4.947, 4.362], [5.306, 3.081, 3.019]], "Si": [[0.563, 0.106, 2.572], [8.313, 9.081, 7.619], [3.848, 1.369, 8.767], [1.307, 4.557, 0.366], [10.383, 0.26, 8.197], [8.111, 4.481, 4.593], [0.211, 8.33, 7.004], [6.45, 2.705, 9.526], [8.4, 0.628, 3.212], [3.844, 5.852, 1.625], [6.544, 5.439, 0.467], [2.451, 3.327, 6.807], [2.995, 7.532, 6.527], [5.194, 9.702, 7.28], [10.471, 5.452, 2.948], [8.074, 6.352, 8.825], [4.65, 0.147, 4.499], [7.806, 6.598, 2.903], [6.325, 9.379, 2.767], [2.262, 1.847, 4.227], [1.281, 5.766, 8.209], [8.04, 4.332, 7.618], [1.351, 1.418, 10.539], [6.45, 1.064, 1.074]]}}, "structure_relaxed_by_dft": {"cubic_cell_side_angstrom": 10.707, "positions_angstrom": {"O": [[7.371, 6.456, 10.26], [7.394, 2.91, 8.169], [9.627, 4.34, 3.836], [5.272, 10.705, 5.97], [4.13, 8.57, 6.976], [2.825, 1.089, 9.985], [9.389, 6.714, 2.649], [8.812, 10.412, 8.358], [9.42, 8.728, 6.426], [3.194, 7.204, 2.062], [4.881, 9.455, 3.649], [6.988, 1.287, 10.25], [10.445, 1.293, 7.056], [4.609, 10.699, 8.435], [5.325, 2.155, 1.292], [0.157, 0.886, 9.632], [1.531, 8.306, 6.018], [7.73, 1.448, 2.071], [7.021, 5.611, 7.661], [3.074, 0.516, 4.689], [0.548, 9.578, 8.036], [5.039, 5.892, 0.526], [4.449, 5.076, 2.961], [6.914, 3.584, 4.094], [2.722, 4.816, 1.04], [8.828, 1.399, 4.521], [6.794, 7.835, 2.575], [6.724, 3.962, 10.442], [8.637, 4.004, 6.109], [6.132, 10.191, 1.391], [2.945, 2.064, 7.613], [1.243, 0.786, 1.283], [0.185, 6.851, 7.652], [1.565, 2.73, 5.561], [2.69, 6.572, 7.736], [9.071, 5.017, 8.647], [3.095, 2.965, 3.535], [1.104, 5.932, 3.673], [8.534, 7.784, 8.56], [6.695, 9.166, 7.409], [1.169, 5.628, 9.815], [1.341, 4.325, 7.569], [9.733, 10.615, 2.512], [1.176, 3.068, 10.578], [1.334, 9.492, 3.032], [0.119, 4.858, 1.46], [7.251, 5.383, 1.904], [4.955, 2.526, 9.096], [7.697, 6.046, 4.425], [7.468, 10.035, 3.669], [5.418, 1.325, 3.809], [3.549, 4.239, 6.085], [0.813, 1.346, 3.74], [3.311, 6.897, 5.052]], "Sc": [[2.143, 7.835, 3.547], [10.145, 2.311, 5.477], [3.004, 4.949, 4.344], [5.292, 3.066, 3.03]], "Si": [[0.603, 0.126, 2.601], [8.292, 9.074, 7.625], [3.855, 1.39, 8.788], [1.286, 4.592, 0.361], [10.354, 0.237, 8.258], [8.104, 4.467, 4.566], [0.21, 8.361, 7.017], [6.503, 2.649, 9.527], [8.427, 0.56, 3.229], [3.858, 5.817, 1.622], [6.565, 5.391, 0.438], [2.447, 3.374, 6.833], [2.981, 7.568, 6.488], [5.192, 9.764, 7.244], [10.437, 5.473, 2.904], [8.019, 6.306, 8.808], [4.668, 0.152, 4.502], [7.762, 6.588, 2.884], [6.289, 9.366, 2.789], [2.26, 1.85, 4.308], [1.317, 5.828, 8.226], [8.008, 4.282, 7.607], [1.353, 1.463, 10.542], [6.486, 1.068, 1.09]]}}, "run_times": ["a learned potential's quench at 7 K/ps in LAMMPS, 4 melts to a run, 4 runs (400 atoms): 3,556 to 4,234 s each on 4 vCPUs (AMD EPYC).", "a learned potential's quench of 6 small cells in LAMMPS (82 atoms): 193 s on 4 vCPUs (AMD EPYC).", "r²SCAN relaxation, 6 runs (80 to 82 atoms): 35 to 86 s each on 16 vCPUs (Intel Xeon).", "r²SCAN single point, 6 runs (80 to 82 atoms): 8 to 20 s each on 16 vCPUs (Intel Xeon).", "HSE06 single point, 6 runs (80 to 82 atoms): 18 to 36 s each on 16 vCPUs (Intel Xeon)."]}